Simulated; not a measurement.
{"formula": "LaYSb", "space_group": "I4/mmm", "property": "plasma frequency and Fermi velocity", "method": {"name": "r²SCAN+rVV10", "program": "The DFT code and BoltzTraP2 26.3.1", "known_error": "In our tests on 28 metals, its plasma frequencies missed the measured ones by 13% in the median and were mostly too high, most of all in the magnets Fe and FeSn, at 1.7 and 2.6 times the measured."}, "notes": ["BoltzTraP2 interpolated the bands from 264 irreducible k-points. The sums over the Fermi surface are at 300 K, without spin–orbit coupling. The plasma frequency is Drude's, unscreened. All electrons are taken to have one mean free path λ, which isn't calculated. Correlations that make electrons heavier are left out.", "These are the figures of the magnetic order that is given, and can change much with that order.", "The remaining notes are on the crystal's structure and ground state.", "r²SCAN+rVV10 can give a metal moments that are too large, or that the real one lacks, and can choose the wrong order."], "values": {"plasma_frequency_eV": 2.67, "rms_fermi_velocity_1e5_m_per_s": 3.58, "resistivity_times_mean_free_path_1e-16_ohm_m2": 26.2, "lowest_plasma_frequency_eV": 1.77, "highest_plasma_frequency_eV": 3.02, "resistivity_times_mean_free_path_along_best_axis_1e-16_ohm_m2": 20.4, "resistivity_times_mean_free_path_along_worst_axis_1e-16_ohm_m2": 60.0, "spin_polarisation_of_current_percent": 39}, "structure": {"cell": {"a": 4.608, "c": 17.597}, "sites": [["La", "4e", 0, 0, 0.1789], ["Y", "4c", 0, 0.5, 0], ["Sb", "4e", 0, 0, 0.3714]], "relaxed_in": "r²SCAN+rVV10", "starting_structure": "a guess, made by putting other elements into another crystal's structure, and relaxing or resizing it with learned potentials"}, "ground_state": {"method": "r²SCAN+rVV10", "program": "dft", "energy_above_hull_meV_per_atom": 2, "magnetic_order": "ferromagnetic"}, "notes_on_the_results": {"notes": ["The plasma frequency is 3.02 eV in the ab plane and 1.77 along c, with a root mean square of 2.67.", "The resistivity times λ is 20.4 × 10⁻¹⁶ Ω m² in the ab plane and 60.0 along c, with a harmonic mean of 26.2.", "The mean plasma frequency is 2.23 eV for the majority spin and 1.47 eV for the minority spin, which add in squares. In these sums the two spins have 0.38 and 0.28 states per eV and atom, with root-mean-square velocities of 3.93 and 3.04 × 10⁵ m/s. With one relaxation time, the current's spin polarisation is 39%, in favour of the majority spin."]}, "run_times": {"this_property": ["r²SCAN+rVV10 single point with band energies, 5 runs (6 atoms, 512 k-points, spin-polarised): from 11 s (bands at 48 k-points) to 28 s (bands at 320 k-points) on 16 vCPUs (AMD EPYC), summing to 1.8 min.", "BoltzTraP2, band interpolation and Boltzmann transport, 3 runs (6 atoms, 10 bands): from 3 s (48 irreducible k-points) to 4 s (264 irreducible k-points) on 4 vCPUs (Intel Xeon), summing to 10 s.", "Together these used 29 vCPU-minutes."]}}